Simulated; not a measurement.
{"formula": "Mg6Ir11B5", "space_group": "Pmm2", "property": "Bader charges", "method": {"name": "r²SCAN, with Bader's analysis of the density", "program": "our DFT code", "known_error": "In our tests on over 100 crystals, our DFT code's and VASP's mean charges of an element differed by 0.01 e in the median, and by about 0.3 e at most, in perchlorates, where our DFT code's match a calculation with all the electrons."}, "notes": ["Sites are numbered by element in the order of the structure's list, and are given only where an element's atoms differ by 0.05 e or more.", "A Bader charge is not an oxidation state: in a salt it's usually smaller, and in an alloy it also counts how the atoms share the space.", "Our own script averages the atoms' charges, and gives any maximum of the density on a bond between two like atoms of a non-metal or metalloid to those atoms.", "Electrons between the atoms, as in an electride, count as an atom's unless the density has a maximum there.", "The values leave out spin–orbit coupling."], "structure": {"cell": {"a": 2.911, "b": 11.421, "c": 8.58}, "sites": [["Mg", "1a", 0, 0, 0], ["Mg", "1a", 0, 0, 0.3084], ["Mg", "1a", 0, 0, 0.6505], ["Mg", "1b", 0, 0.5, 0.1561], ["Mg", "2g", 0, 0.2994, 0.6513], ["Ir", "1d", 0.5, 0.5, 0.645], ["Ir", "2h", 0.5, 0.1463, 0.8276], ["Ir", "2h", 0.5, 0.1485, 0.4771], ["Ir", "2h", 0.5, 0.1915, 0.1542], ["Ir", "2h", 0.5, 0.3774, 0.9296], ["Ir", "2h", 0.5, 0.3822, 0.3817], ["B", "1b", 0, 0.5, 0.8243], ["B", "2g", 0, 0.2325, 0.9706], ["B", "2g", 0, 0.2474, 0.341]], "relaxed_in": "r²SCAN", "starting_structure": "a guess, made by putting other elements into another crystal's structure, and relaxing or resizing it with learned potentials"}, "values": {"mean_charges_e": {"Mg": 1.63, "Ir": -0.97, "B": 0.17}, "charges_of_unlike_sites_e": {"Mg1": 1.62, "Mg2": 1.61, "Mg3": 1.6, "Mg4": 1.63, "Mg5": 1.66, "Ir1": -0.83, "Ir2": -1.34, "Ir3": -1.35, "Ir4": -0.81, "Ir5": -0.66, "Ir6": -0.75, "B1": 0.15, "B2": 0.15, "B3": 0.2}, "mean_basin_volumes_Å3": {"Mg": 5.0, "Ir": 20.3, "B": 6.4}}, "ground_state": {"method": "r²SCAN", "program": "our DFT code", "energy_above_hull_meV_per_atom": 3, "magnetic_order": "none"}, "run_times": {"this_property": ["Our DFT code, r²SCAN single point with Bader charges (22 atoms, 288 k-points): 85 s on 16 vCPUs (Intel Xeon)."]}}